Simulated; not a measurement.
{"formula": "Rh6In2C", "space_group": "Fm-3m", "property": "electric field gradients and quadrupole couplings", "method": {"name": "r²SCAN", "program": "dft", "known_error": "In our tests on 74 crystals, 83 quadrupole couplings of various elements lay typically 10% from the measured ones, and within 25% four times in five, though small ones can be far off."}, "notes": ["The gradients are for atoms at rest. Vzz is the tensor's principal value of largest size.", "Spin–orbit coupling is left out, which can move the gradients at and beside In. In our tests it moved some heavy elements' by next to nothing, and Bi's in Bi₂Se₃ by over half."], "structure": {"cell": {"a": 7.987}, "sites": [["Rh", "24e", 0.2543, 0, 0], ["In", "8c", 0.25, 0.25, 0.25], ["C", "4a", 0, 0, 0]], "relaxed_in": "r²SCAN", "starting_structure": "a guess, made by putting other elements into another crystal's structure, and relaxing or resizing it with learned potentials"}, "values": {"sites": {"Rh": {"Vzz_1e21_V_per_m2": -0.87, "asymmetry": 0.0, "Vzz_axis": "along ⟨100⟩ (towards a neighbouring C)"}, "In": {"Vzz_1e21_V_per_m2": 0.0}, "C": {"Vzz_1e21_V_per_m2": 0.0}}}, "ground_state": {"method": "r²SCAN", "program": "dft", "energy_above_hull_meV_per_atom": 0, "magnetic_order": "none"}, "notes_on_the_results": {"notes": ["Among the atoms of Rh, Vzz lies along 3 different directions.", "By Löwdin's projections, Rh's d orbitals hold 8.24 electrons, and dxy + dx²−y² − (dxz + dyz)/2 − dz² is +0.34, with z along the axis of Vzz. These counts move charge from anions to cations, so they compare only between sites with like neighbours, and to about 0.03 electron. A positive imbalance makes Vzz more positive, but uneven p orbitals, which aren't counted, often outweigh it."]}, "run_times": {"this_property": ["r²SCAN single point with electric field gradients, 2 runs (9 atoms): 16 s (11×11×11 k-mesh) and 28 s (15×15×15 k-mesh) on 4 vCPUs (Intel Xeon).", "r²SCAN single point (9 atoms, 9×9×9 k-mesh): 12 s on 4 vCPUs (AMD EPYC).", "Together these used 3.7 vCPU-minutes."]}}